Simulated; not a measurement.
{"property": "nucleation of a metal on a surface: a small cluster, flat against heaped", "metal": "Zn", "atoms": 3, "substrate": "Ag(111)", "series": ["Zn clusters on Ag(111), by the number of atoms", "Clusters of 3 atoms on Ag(111), by the metal", "Clusters of 3 Zn atoms, by the substrate"], "slab": "The slab was cut from the bulk crystal, and its lowest 32 atoms are held. Its cell has 64 atoms.", "method": "Plane-wave PAW DFT, with a dipole correction, a 3×3 k-mesh and 0.15 eV of Gaussian smearing, from which the energies are extrapolated to none. r²SCAN+rVV10 (cutoff 450 eV) chose the structures. RPBE (420 eV) and PBEsol (420 eV) relaxed those again wherever they give a value, with no wider search. Each of these has its own lattice constant. In the DFT code each final energy had a search for lower electronic states with collinear spins, which doesn't try every magnetic order. There is no spin–orbit, zero-point or thermal term, and no vibrations were calculated. The free atom is in each method's lowest state, which needn't be the real atom's.", "search": "The learned potentials PET-MAD-S v1.6.0 and PET-OMat-S v1.0.0 (with D3) relaxed 200 random, grown and altered starts, and any that split or came within 4.3 Å of its periodic image was dropped. r²SCAN+rVV10 at 450 eV on a 2×2 k-mesh shifted off Γ began to relax 13 of their low structures, and went on with 9, of which 3 had the full settings. A potential also chose some of the relaxations' steps, but every structure here ends on DFT's own forces (at most 0.06 eV/Å, or 0.08 in the other relaxed methods).", "definitions": "A cluster is heaped if an atom sits on top of others, or stands over 1.2 Å above one and clearly further from the slab, so an upright one counts. Any other is called flat, and can be tilted, puckered or even three-dimensional. Either may be a saddle. One under which a bond of the slab has parted counts apart, as reacted. Reactions, alloying and defects weren't searched for. But for their difference, the energies are of the lower of flat and heaped, and a positive binding is a gain.", "known_errors": "This method missed our own marks against measurements. In r²SCAN+rVV10, dimers' binding on metals had a median error of 47% (0.09 eV; always guessing the measured median gives 34%), too strong in 6 of 14, with the right sign in 10 of 11 changes over 0.1 eV. Lone atoms' binding, nearly all on metals, had a median error of 26% (0.53 eV; always guessing the measured median gives 15%), too strong in 21 of 26, with the right sign in 48 of 62 changes over 0.1 eV. Whether the flat cluster of six is the lower gave the observed wetting in 50 of 59 pairs, and wrongly said 'wets' in 9 and 'does not wet' in 0, while guessing that metals alone are wetted gets 50. No nitride, silica or passivated face was among these. A search of twice the effort from another seed, on 25 random pairs of this sort, ended over 0.1 eV lower for 8 of 129 structures and as much higher for 1 (by at most 1.2 eV, or 11% of that one's binding against free atoms). It found 6 forms that the first hadn't, and missed 3. With a denser mesh (and a metal one layer thicker) or a wider sheet, the binding per atom of 12 clusters of four against free atoms moved by at most 0.09 eV (2%). Heaped less flat moved by at most 0.11 eV (10% of its mean size), but for one case whose new search missed the lowest heap, by 2.0 eV.", "energies_eV": {"binding per atom, against lone adatoms": {"r²SCAN+rVV10": 0.2, "RPBE": 0.13, "PBEsol": 0.14}, "binding of the last atom, against a lone adatom": {"r²SCAN+rVV10": 0.46, "RPBE": 0.3, "PBEsol": 0.39}, "energy per atom over the bulk metal": {"r²SCAN+rVV10": 0.4, "RPBE": 0.27, "PBEsol": 0.33}, "binding per atom, against free atoms": {"r²SCAN+rVV10": 1.28, "RPBE": 0.47, "PBEsol": 1.25}}, "agreement_on_the_sign": {"binding per atom, against lone adatoms": "all 3 methods agree"}, "forms_not_found": {"heaped": "Of the heaped structures that r²SCAN+rVV10 followed, 5 became flat."}, "structures_in_r²SCAN+rVV10": {"surface_cell_ang": [[11.53, 0.0], [5.77, 9.99]], "flat": {"shape": "planar", "raised_atoms": 0, "distances_between_neighbours_ang": [2.6, 2.6, 2.6], "each_atom's_nearest_in_the_slab_ang": ["Ag 2.66, Ag 2.66, Ag 2.68", "Ag 2.66, Ag 2.66, Ag 2.68", "Ag 2.66, Ag 2.66, Ag 2.68"], "heights_over_the_clean_slab's_highest_atom_but_H_ang": [2.02, 2.02, 2.02], "largest_move_of_a_slab_atom_but_H_ang": 0.12, "bader_charge_e": 0.4, "atoms'_Hirshfeld_moments_muB": [0.0, 0.0, 0.0], "moment_of_the_cell_muB": 0.0, "work_function_eV": 4.22, "binding_within_the_cluster_lifted_off_and_frozen_eV": 0.45, "binding_of_that_frozen_cluster_to_the_slab_eV": 3.4, "distance_to_its_periodic_image_ang": 8.9, "atoms_from_its_middle_ang": ["Zn 0.00 1.50 0.00", "Zn -1.30 -0.75 0.00", "Zn 1.30 -0.75 0.00"], "nearest_slab_atoms_ang": ["Ag 1.52 0.88 -2.09", "Ag 0.00 -1.76 -2.08", "Ag -1.52 0.88 -2.08", "Ag 2.89 -1.67 -1.95", "Ag 0.00 3.33 -1.95", "Ag -2.89 -1.67 -1.95"]}}, "lone_adatom": {"binding_against_the_free_atom_eV": {"r²SCAN+rVV10": 1.08, "RPBE": 0.35, "PBEsol": 1.11}, "in_r²SCAN+rVV10": {"each_atom's_nearest_in_the_slab_ang": ["Ag 2.61, Ag 2.61, Ag 2.61"], "heights_over_the_clean_slab's_highest_atom_but_H_ang": [1.96], "largest_move_of_a_slab_atom_but_H_ang": 0.05, "bader_charge_e": 0.19, "atoms'_Hirshfeld_moments_muB": [0.0], "moment_of_the_cell_muB": 0.0, "work_function_eV": 4.23}}, "free_atom's_unpaired_electrons": {"r²SCAN+rVV10": 0.0, "RPBE": 0.0, "PBEsol": 0.0}, "bulk_metal_cohesive_energy_eV": {"r²SCAN+rVV10": 1.69, "RPBE": 0.74, "PBEsol": 1.58}, "clean_slab_in_r²SCAN+rVV10": {"work_function_eV": 4.53}, "other_runs": "Those of the lone adatom, the clean slab and the other references are in this pair's record of two atoms, and each smaller cluster's in its own.", "run_times": ["search for a cluster's structures on the learned potential PET-MAD-S v1.6.0 (67 atoms): 321 s on 8 vCPUs (AMD EPYC).", "search for a cluster's structures on the learned potential PET-OMat-S v1.0.0 (67 atoms): 130 s on 8 vCPUs (Intel Xeon).", "r²SCAN+rVV10 points of a first look at a cluster (first steps chosen on PET-MAD-S v1.6.0, corrected to them), in the DFT code, 8 runs (67 atoms): 17 to 22 s each on one H100.", "r²SCAN+rVV10 points of a first look at a cluster (first steps chosen on PET-OMat-S v1.0.0, corrected to them), in the DFT code, 5 runs (67 atoms): 15 to 16 s each on one H100.", "r²SCAN+rVV10 points that relax a cluster (first steps chosen on PET-MAD-S v1.6.0, corrected to them), in the DFT code, 3 runs (67 atoms): 31 to 40 s each on one H100.", "r²SCAN+rVV10 points that relax a cluster (first steps chosen on PET-OMat-S v1.0.0, corrected to them), in the DFT code, 2 runs (67 atoms): 18 to 30 s each on one H100.", "r²SCAN+rVV10 points that relax a cluster, with the search for lower states (first steps chosen on PET-MAD-S v1.6.0, corrected to them), in the DFT code (67 atoms): 35 s on one H100.", "r²SCAN+rVV10 points that relax a cluster, with the search for lower states (first steps chosen on PET-OMat-S v1.0.0, corrected to them), in the DFT code, 2 runs (67 atoms): 33 to 48 s each on one H100.", "RPBE points that relax a cluster, with the search for lower states (first steps chosen on PET-MAD-S v1.6.0, corrected to them), in the DFT code (67 atoms): 27 s on one H100.", "PBEsol points that relax a cluster, with the search for lower states (first steps chosen on PET-MAD-S v1.6.0, corrected to them), in the DFT code (67 atoms): 26 s on one H100.", "r²SCAN+rVV10 single points of a cluster lifted off its slab, with the search for lower states, in the DFT code (3 atoms): 9 s on one H100."]}